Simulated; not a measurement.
{"formula": "Y7Pt2S2", "space_group": "Imm2", "property": "orbital make-up of the electronic states", "method": {"name": "r²SCAN, with Löwdin's projections of the states", "program": "our DFT code", "known_error": "In our tests on 61 crystals, our DFT code and VASP agreed within 0.05 eV on a centre and 1 point on a share nine times in ten, but another choice of orbitals often changes a share by 10 to 60% of itself, and typically moves a centre by 0.1 eV, or by 0.3 for an early metal's d and 0.7 for a metal's p."}, "notes": ["Our DFT code projects the states on free atoms' orbitals, made orthogonal by Löwdin's method, and our own script averages over energy, so counts and shares are approximate.", "A shell's centre is the mean energy of the middle 80% of its filled states, over all its element's atoms, and its marks are the means around their 10% and 90% points. Its count includes its share of the bonds, so a formally empty shell has one too.", "Energies are from the Fermi level, and states are counted down to −12 eV, or −17 for Y 4d and S 3p. A shell may have gaps between its marks, so its centre is a mean and needn't be a level. Weight in a distant band can pull a mark far out, and the centre too.", "Densities of states are of both spins, and are converged to about 5%, except beside narrow peaks and in dips. Those at the Fermi level are averaged over about 0.1 eV, so beside a steep edge they take in its tail.", "The rest of the states lies in shells that aren't named, such as most elements' outer s, or in no orbital, as between the atoms. Most metals' empty p shells aren't projected on, so their neighbours' counts and shares take in part of that weight.", "The d shell of Y is wide enough to take in part of the neighbours' states, so its weight in the filled states and at the Fermi level can be too high.", "These states are calculated without spin–orbit coupling, which would split Pt 5d."], "values": {"filled_shells": {"Y 4d": {"electrons_per_atom": 2.0, "centre_eV": -2.13, "lower_mark_eV": -5.5, "upper_mark_eV": -0.2}, "Pt 5d": {"electrons_per_atom": 8.9, "centre_eV": -3.78, "lower_mark_eV": -4.2, "upper_mark_eV": -3.4}, "S 3p": {"electrons_per_atom": 4.7, "centre_eV": -4.95, "lower_mark_eV": -5.8, "upper_mark_eV": -3.5}}, "states_at_the_fermi_level_per_eV_per_atom": 0.71, "mean_states_per_eV_per_atom_in_ranges_from_the_fermi_level": {"−1.5 to 0 eV": 0.65, "−0.3 to 0 eV": 0.65, "0 to 0.3 eV": 0.86, "0 to 1.5 eV": 0.85}, "shares_at_the_fermi_level_percent": {"Y 4d": 81, "Pt 5d": 4, "S 3p": 1, "the rest": 14}, "states_at_the_fermi_level_per_eV_per_atom_of_its_element": {"Y 4d": 0.9, "Pt 5d": 0.14, "S 3p": 0.05}}, "structure": {"cell": {"a": 3.86, "b": 15.038, "c": 9.335}, "sites": [["Y", "2a", 0, 0, 0], ["Y", "4d", 0, 0.1183, 0.3872], ["Y", "4d", 0, 0.3169, 0.5987], ["Y", "4d", 0, 0.3706, 0.2359], ["Pt", "4d", 0, 0.2393, 0.8946], ["S", "2a", 0, 0, 0.6301], ["S", "2b", 0, 0.5, 0.7371]], "relaxed_in": "r²SCAN", "starting_structure": "a guess, made by putting other elements into a structure that a learned potential had relaxed, and scaling its cell"}, "ground_state": {"method": "r²SCAN", "program": "our DFT code", "energy_above_hull_meV_per_atom": 70, "magnetic_order": "none"}, "notes_on_the_results": {"notes": ["Within 1.5 eV of the Fermi level the density of states, per eV and atom and averaged over about 0.1 eV, is highest (1.18) at +1.15 eV. Within 1.5 eV of the Fermi level it is lowest (0.45) at −1.10 eV."]}, "run_times": {"this_property": ["Our DFT code, r²SCAN single point with density of states (11 atoms, 10×10×10 k-mesh, 18×18×18 k-mesh for the density of states): 2.7 min on 16 vCPUs (AMD EPYC)."]}}